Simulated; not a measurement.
{"reaction": "Ru(dmbd)(CO)3 + Cl → Ru(CH3C(CH2)C(CH2)CH2)(CO)3 + HCl", "what": "Abstraction in the gas: Cl takes H from C.", "abbreviations": {"dmbd": "2,3-dimethylbutadiene, C6H10"}, "about": "One reaction of two uncharged molecules in the gas. The first is a precursor for atomic layer or chemical vapour deposition, a fragment of one or the product of its earlier exchanges, and the other a co-reactant, etchant, by-product or radical that it may meet. Such reactions run where doses overlap, and are only analogues of those on a surface. The reaction was listed by rule, so the same pair may react faster in another way, and its molecules may never have been made. Each is taken as a monomer, though some, such as BH3 and many of Al's, dimerise. Formulas show which atoms are joined, and no multiple bonds.", "method": {"program": "PySCF 2.15.1, in Gaussian basis sets with density fitting. Elements beyond Kr have scalar-relativistic core potentials, and lighter ones no relativity.", "search": "The learned potential OrbMol-v2 searched each molecule's shapes, conformers and spins. It sought the path from random guesses with the bonds half made, and by drawing the free molecules together, and followed each saddle down on both sides. Isomers of one complex are taken to interconvert freely.", "structures": "The lowest few forms of each molecule and the lowest path's saddles were relaxed in ωB97X-D3(BJ), in def2-TZVP with def2-SVP on C and H. So were that path's intermediates, and the reactants' complex and the deepest one where the potential binds them by over 34 kJ/mol, in one whole spin. That functional also gave the harmonic vibrations (by finite differences), the dipoles, the Mayer bond orders and the Hirshfeld charges, whose free atoms are spherical, spin-restricted Hartree–Fock ones.", "energies": "Single points on those structures in def2-TZVPD, with no counterpoise correction. ωB97M-V is the main method, and each molecule has the spin that is lowest in it. Open shells are unrestricted, and so is a singlet saddle, pair's complex or molecule with a partly filled d shell, where ωB97X-D3(BJ) finds that lower. Those states were tested for stability only in that functional, from which the others start. The d⁰ molecules of Cr, Ru and Os were tested too, unless a doubt says otherwise, but are taken as open shells only where all four functionals prefer that by 8 kJ/mol or more, since exact exchange favours it. Other singlet molecules are restricted and untested. r²SCAN has no exact exchange, and usually puts barriers too low. Spin–orbit coupling is left out, but for the levels of free O, OH and halogen atoms, which are from separate first-order PBE0 runs in our DFT code.", "thermal_terms": "Ideal gases at 1 bar, of rigid rotors with unscaled harmonic vibrations, each in one conformer. The entropy of modes under about 100 cm⁻¹ is damped by Grimme's formula. All the methods share these terms.", "rates": "Transition-state theory from the free reactants over each saddle, with Eckart's tunnelling. That is in series with their meeting, as hard spheres 5 Å across, and with the products' parting, by detailed balance with such a meeting (or for a single product, with its falling apart at kT/h). They're forward rates, in the limit of high pressure, with any complex in a steady state. An error of 10 kJ/mol changes one eightfold at 300 °C. The shared entropies' error can be tenfold too, and isn't in the spread."}, "known_errors": ["Against measurements on small molecules, ωB97M-V missed three of our five marks. Its reaction enthalpies are off by 7 kJ/mol on average (8%) in 27 cases with no transition metal, which passed, and by 20 (24%) in 14 with one, which missed. Its 16 rates of abstraction are off threefold on average, which passed. Its 12 other rates are off twentyfold, and their changes between like cases by 106%, which missed. The worst are its only two of transition metals: Ti(NMe2)4 with NH3 is ten million times too slow, for no known reason, and Fe(CO)4 with H2, which changes spin, 20,000 times too fast. Its 20 activation energies are off by 7 kJ/mol (42%), which missed. In that order CCSD(T), which lacks that Ti case, is off by 6%, 16%, elevenfold, eightfold and 21%. Four more cases have no calculated rate. Nearly all the rates are of silanes and germanes, and none is of Mo, W, Ru, Rh or Ir, nor of an exchange between centres, a silylation, an addition to an oxo or a transfer of O.", "In 47 random cases with a rate, most of them small, a separate search from other random starts gave one over ten times higher in 1 (2%), by 300,000 times, and over ten times lower in 2.", "DFT refines only the potential's lowest saddle for a stage, unless that fails. "], "molecules": {"Ru(dmbd)(CO)3": {"spin": "singlet", "reacting_bonds": ["C–H 1.10 Å, order 0.96"], "charges_e": ["Ru +0.29", "C -0.11"], "dipole_D": 2.75, "symmetry_number": 1}, "Cl": {"spin": "doublet", "dipole_D": 0.0, "symmetry_number": 1}, "Ru(CH3C(CH2)C(CH2)CH2)(CO)3": {"spin": "doublet", "charges_e": ["Ru +0.29"], "dipole_D": 2.31, "symmetry_number": 1}, "HCl": {"spin": "singlet", "reacting_bonds": ["Cl–H 1.28 Å, order 0.99"], "charges_e": ["Cl -0.13"], "dipole_D": 1.26, "symmetry_number": 1}}, "reaction_enthalpy_at_298_K_kJ_mol": {"ωB97M-V": -40.7, "PW6B95-D3(BJ)": -46.4, "PBE0-D3(BJ)": -47.2, "r²SCAN-D4": -60.5, "range": "19.8 kJ/mol, 41% of their mean size", "signs": "agree"}, "of_which_zero_point_kJ_mol": -18.4, "reaction_entropy_at_298_K_J_mol_K": 28.5, "ωB97M-V_reaction_free_energy_at_1_bar_kJ_mol": {"100 °C": -51.4, "200 °C": -54.6, "300 °C": -57.8, "400 °C": -61.1}, "paths": [{"whole_spin": "doublet", "tries": 192, "path": "The lowest that one search found. A lower one may exist.", "another_search": "Those tries were in two searches, and the other's path is 1.5 powers of ten slower at 300 °C in ωB97M-V.", "stages": [{"no_barrier": "On the potential the free reactants can fall together into the products' complex with no barrier. ωB97X-D3(BJ) single points at 19 places on that approach, from +2 to -28 kJ/mol over those molecules in their lowest spins, show none over 4 kJ/mol, though one between two of them wouldn't show, and that functional and basis tend to bind more than ωB97M-V does."}], "lowest_complexes_found": [{"what": "the reactants' complex", "enthalpy_over_the_free_reactants_at_298_K_kJ_mol": {"ωB97M-V": -138.7, "PW6B95-D3(BJ)": -137.1, "PBE0-D3(BJ)": -131.9, "r²SCAN-D4": -144.4, "range": "12.5 kJ/mol, 9% of their mean size", "signs": "agree"}, "entropy_at_298_K_J_mol_K": -100.6, "parting": ["C–H 1.10 Å, order 0.94"], "forming": ["Cl–H 2.56 Å, order 0.03"], "other_bonds_between_the_two": ["Ru–Cl 2.40 Å, order 0.81"], "charge_on_the_first_reactants_atoms_e": 0.35, "spin_on_them": 0.96}]}], "rates": {"caution": "Some of these results are doubtful; see the notes after them.", "no_saddle": "The methods enter only by the reaction's free energy, so their agreement says nothing of the rate's error.", "°C": [100, 200, 300, 400], "log10_rate_constant_cm3_per_molecule_and_s": {"hard spheres": [-9.4, -9.4, -9.3, -9.3]}, "ωB97M-V_log10_chance_per_collision": [0.0, 0.0, 0.0, 0.0], "ωB97M-V_limited_at_300_°C_by": "the reactants' meeting, so this is only a ceiling, and the need to line up can make the real rate far lower", "notes_on_the_results": {"caution": ["The other search's path has a saddle, whose enthalpy in ωB97M-V is -20 kJ/mol over the free reactants, and gives a log10 rate constant of -10.9 at 300 °C. The path here may go through as narrow a pass, whose entropy its ceiling leaves out, so the real rate may be as low as that."]}}, "doubts": ["Some of these results are doubtful; see the notes after them."], "notes_on_the_results": {"doubts": ["The other search's path has a saddle, whose enthalpy in ωB97M-V is -20 kJ/mol over the free reactants, and gives a log10 rate constant of -10.9 at 300 °C. The path here may go through as narrow a pass, whose entropy its ceiling leaves out, so the real rate may be as low as that."]}, "run_times": ["search over shapes, conformers and spins, with the learned potential OrbMol-v2, 3 runs (2 to 23 atoms): 10 to 163 s each on 4 vCPUs (AMD EPYC).", "ωB97X-D3(BJ) relaxations and vibrations, and single points in four functionals, in PySCF, 2 runs (22 to 23 atoms): 2,639 to 2,676 s each on 16 vCPUs (AMD EPYC, Intel Xeon).", "ωB97X-D3(BJ) relaxations and vibrations, and single points in four functionals, in PySCF, 2 runs (1 to 2 atoms): 4 to 8 s each on 4 vCPUs (AMD EPYC).", "search for a reaction's path, with the learned potential OrbMol-v2, 2 runs (24 atoms): 749 to 874 s each on 16 vCPUs (AMD EPYC).", "ωB97X-D3(BJ) saddle search and vibrations, and single points in four functionals, in PySCF (24 atoms): 11,897 s on 16 vCPUs (AMD EPYC).", "ωB97X-D3(BJ) relaxation of a complex, its vibrations, and single points in four functionals, in PySCF, 2 runs (24 atoms): 5,957 to 7,685 s each on 16 vCPUs (AMD EPYC).", "ωB97X-D3(BJ) single points along a path, in PySCF (24 atoms): 3,125 s on 16 vCPUs (AMD EPYC)."]}